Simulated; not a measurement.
{"formula": "YMnSe3", "space_group": "Pnma", "property": "band gap", "method": {"name": "HSE06, without phonons or spin–orbit coupling", "program": "dft", "known_error": "In our tests HSE06 and r²SCAN disagreed on which magnets are half-metals, as on Co₂MnSi and Co₂FeSi, and we have no test of one spin's gap against measurement."}, "notes": ["HSE06 exaggerates a metal's splitting of the spins, and can make a half-metal of one that really has no such gap, or no moments.", "The calculation keeps the crystal's symmetry, so it could miss a gap that needs orbitals or charges to order, or atoms to pair.", "The remaining notes are on the crystal's structure and ground state.", "Without a U, r²SCAN can turn an insulating sulfide or selenide with moments into a metal, as r²SCAN did GaV₄S₈ in our tests, though most such metals had no gap in HSE06 either.", "r²SCAN can give a metal moments that are too large, or that the real one lacks, and can choose the wrong order."], "values": {"band_gap_eV": 0.0, "gap_of_one_spin_eV": 1.13}, "structure": {"cell": {"a": 8.08, "b": 3.953, "c": 13.476}, "sites": [["Y", "4c", 0.0971, 0.25, 0.1709], ["Mn", "4c", 0.3415, 0.25, 0.949], ["Se", "4c", 0.1904, 0.25, 0.7857], ["Se", "4c", 0.3499, 0.25, 0.5092], ["Se", "4c", 0.4823, 0.25, 0.117]], "relaxed_in": "r²SCAN", "starting_structure": "a guess, made by putting other elements into a known structure and scaling its cell"}, "ground_state": {"method": "r²SCAN", "program": "dft", "energy_above_hull_meV_per_atom": 91, "band_gap_eV": 0.0, "magnetic_order": "ferromagnetic"}, "notes_on_the_results": {"notes": ["The valence and conduction bands overlap, by at least 0.43 eV.", "It is a half-metal in HSE06: the minority spin has a gap of 1.13 eV, with the Fermi level about 0.3 eV above the gap's lower edge.", "In r²SCAN it is a half-metal too."]}, "run_times": {"this_property": ["HSE06 single point with band energies, 2 runs (20 atoms, 32 k-points, bands at 15 k-points, spin-polarised): 1.7 to 1.8 min each on 32 vCPUs (AMD EPYC).", "PBEsol+U single point, 2 runs (20 atoms, 6 k-points, spin-polarised): 11 s each on 4 vCPUs (AMD EPYC).", "PBEsol+U search for the lowest filling of the orbitals (20 atoms, 6 k-points, spin-polarised, light settings): 15 s on 4 vCPUs (AMD EPYC).", "Together these used 1.9 vCPU-hours."]}}